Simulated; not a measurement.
{"series": "Au clusters on monolayer h-BN", "what_changes": "the number of atoms", "about": "These values are gathered from the members' own records, and the series may have further members that aren't given here. A pair of members is compared in the methods that have both. The methods disagree on it if two put it in opposite orders, each by more than any stated margin, and it's otherwise too close to tell if one is within that margin. Signs are counted likewise. A percentage is null where the mean size is within the margin. Agreement between methods doesn't show that they're right.", "quantities": [{"quantity": "heaped less flat, for the whole cluster (positive if flat is lower), in eV", "methods_and_checks": ["Slab DFT in our DFT code, on the lowest flat and heaped clusters that a search with learned potentials and DFT found. Each semilocal method relaxed those, and any hybrid's or VASP's values are single points. A positive binding is a gain. One that breaks or much stretches a bond of the slab counts as reacted, and is used only where no other was found, or where most clusters react. A cluster is heaped if an atom sits on top of others, or stands over 1.2 Å above one and clearly further from the slab, so an upright one counts. Any other is called flat, and can be tilted, puckered or even three-dimensional. Either may be a saddle. This method missed our own marks against measurements. In r²SCAN+rVV10, dimers' binding on metals had a median error of 47% (0.09 eV; always guessing the measured median gives 34%), too strong in 6 of 14, with the right sign in 10 of 11 changes over 0.1 eV. Lone atoms' binding, nearly all on metals, had a median error of 26% (0.53 eV; always guessing the measured median gives 15%), too strong in 21 of 26, with the right sign in 48 of 62 changes over 0.1 eV. Whether the flat cluster of six is the lower gave the observed wetting in 50 of 59 pairs, and wrongly said 'wets' in 9 and 'does not wet' in 0, while guessing that metals alone are wetted gets 50. No nitride, silica or passivated face was among these. The search can miss a form's lowest cluster, and the slab, its mesh or a sheet's cell can be too small. A search of twice the effort from another seed, on 25 random pairs whose surface mostly stays intact, ended over 0.1 eV lower for 8 of 129 structures and as much higher for 1 (by at most 1.2 eV, or 11% of that one's binding against free atoms). It found 6 forms that the first hadn't, and missed 3. With a denser mesh (and a metal one layer thicker) or a wider sheet, the binding per atom of 12 clusters of four against free atoms moved by at most 0.09 eV (2%). Heaped less flat moved by at most 0.11 eV (10% of its mean size), but for one case whose new search missed the lowest heap, by 2.0 eV."], "members": [{"member": "2 atoms", "r²SCAN+rVV10": -0.64, "rev-vdW-DF2": -0.6, "HSE06+D3(BJ)": -0.49}, {"member": "3 atoms", "note": "Its flat form's atoms differ in height by 1.0 Å, so that form isn't a level layer.", "r²SCAN+rVV10": -0.38, "PBEsol": -0.5, "rev-vdW-DF2": -0.31}, {"member": "4 atoms", "r²SCAN+rVV10": -0.6, "rev-vdW-DF2": -0.57, "HSE06+D3(BJ)": -0.48}, {"member": "5 atoms", "r²SCAN+rVV10": 0.09, "PBEsol": -0.18, "rev-vdW-DF2": 0.08}, {"member": "6 atoms", "r²SCAN+rVV10": 0.12, "PBEsol": -0.29, "rev-vdW-DF2": 0.12, "HSE06+D3(BJ)": 0.32}], "agreement": {"margin": 0.05, "all methods": {"on_each_member's_sign": {"agree": 3, "disagree": 2}, "on_each_pair's_order": {"agree": 8, "disagree": 0, "too_close_to_tell": 2}}, "rev-vdW-DF2 against r²SCAN+rVV10": {"on_each_member's_sign": {"agree": 5, "disagree": 0}, "on_each_pair's_order": {"agree": 8, "disagree": 0, "too_close_to_tell": 2}, "mean_difference": 0.026, "mean_absolute_difference_as_percent_of_the_mean_size": 8.2, "mean_absolute_difference_in_changes_between_members_as_percent_of_their_mean_size": 9.0}, "HSE06+D3(BJ) against r²SCAN+rVV10": {"on_each_member's_sign": {"agree": 3, "disagree": 0}, "on_each_pair's_order": {"agree": 2, "disagree": 0, "too_close_to_tell": 1}, "mean_difference": 0.157, "mean_absolute_difference_as_percent_of_the_mean_size": 34.6, "mean_absolute_difference_in_changes_between_members_as_percent_of_their_mean_size": 10.5}, "PBEsol against r²SCAN+rVV10": {"on_each_member's_sign": {"agree": 1, "disagree": 2}, "on_each_pair's_order": {"agree": 2, "disagree": 0, "too_close_to_tell": 1}, "mean_difference": -0.267, "mean_absolute_difference_as_percent_of_the_mean_size": 135.6, "mean_absolute_difference_in_changes_between_members_as_percent_of_their_mean_size": 58.0}}}, {"quantity": "binding of the last atom, against a lone adatom, in eV", "methods_and_checks": ["Slab DFT in our DFT code, on the lowest flat and heaped clusters that a search with learned potentials and DFT found. Each semilocal method relaxed those, and any hybrid's or VASP's values are single points. A positive binding is a gain. One that breaks or much stretches a bond of the slab counts as reacted, and is used only where no other was found, or where most clusters react. A cluster is heaped if an atom sits on top of others, or stands over 1.2 Å above one and clearly further from the slab, so an upright one counts. Any other is called flat, and can be tilted, puckered or even three-dimensional. Either may be a saddle. This method missed our own marks against measurements. In r²SCAN+rVV10, dimers' binding on metals had a median error of 47% (0.09 eV; always guessing the measured median gives 34%), too strong in 6 of 14, with the right sign in 10 of 11 changes over 0.1 eV. Lone atoms' binding, nearly all on metals, had a median error of 26% (0.53 eV; always guessing the measured median gives 15%), too strong in 21 of 26, with the right sign in 48 of 62 changes over 0.1 eV. Whether the flat cluster of six is the lower gave the observed wetting in 50 of 59 pairs, and wrongly said 'wets' in 9 and 'does not wet' in 0, while guessing that metals alone are wetted gets 50. No nitride, silica or passivated face was among these. The search can miss a form's lowest cluster, and the slab, its mesh or a sheet's cell can be too small. A search of twice the effort from another seed, on 25 random pairs whose surface mostly stays intact, ended over 0.1 eV lower for 8 of 129 structures and as much higher for 1 (by at most 1.2 eV, or 11% of that one's binding against free atoms). It found 6 forms that the first hadn't, and missed 3. With a denser mesh (and a metal one layer thicker) or a wider sheet, the binding per atom of 12 clusters of four against free atoms moved by at most 0.09 eV (2%). Heaped less flat moved by at most 0.11 eV (10% of its mean size), but for one case whose new search missed the lowest heap, by 2.0 eV."], "members": [{"member": "2 atoms", "r²SCAN+rVV10": 2.52, "PBEsol": 2.82, "rev-vdW-DF2": 2.55, "HSE06+D3(BJ)": 2.48}, {"member": "3 atoms", "note": "Its flat form's atoms differ in height by 1.0 Å, so that form isn't a level layer.", "r²SCAN+rVV10": 1.12, "PBEsol": 1.21, "rev-vdW-DF2": 1.01}, {"member": "4 atoms", "r²SCAN+rVV10": 2.5, "PBEsol": 2.61, "rev-vdW-DF2": 2.46}, {"member": "5 atoms", "r²SCAN+rVV10": 1.67, "PBEsol": 1.64, "rev-vdW-DF2": 1.52}, {"member": "6 atoms", "r²SCAN+rVV10": 3.08, "PBEsol": 3.25, "rev-vdW-DF2": 2.93}], "agreement": {"margin": 0.05, "all methods": {"on_each_member's_sign": {"agree": 5, "disagree": 0}, "on_each_pair's_order": {"agree": 9, "disagree": 0, "too_close_to_tell": 1}}, "PBEsol against r²SCAN+rVV10": {"on_each_member's_sign": {"agree": 5, "disagree": 0}, "on_each_pair's_order": {"agree": 9, "disagree": 0, "too_close_to_tell": 1}, "mean_difference": 0.128, "mean_absolute_difference_as_percent_of_the_mean_size": 6.4, "mean_absolute_difference_in_changes_between_members_as_percent_of_their_mean_size": 15.5}, "rev-vdW-DF2 against r²SCAN+rVV10": {"on_each_member's_sign": {"agree": 5, "disagree": 0}, "on_each_pair's_order": {"agree": 9, "disagree": 0, "too_close_to_tell": 1}, "mean_difference": -0.084, "mean_absolute_difference_as_percent_of_the_mean_size": 4.4, "mean_absolute_difference_in_changes_between_members_as_percent_of_their_mean_size": 9.9}}}, {"quantity": "energy per atom over the bulk metal, in eV", "methods_and_checks": ["Slab DFT in our DFT code, on the lowest flat and heaped clusters that a search with learned potentials and DFT found. Each semilocal method relaxed those, and any hybrid's or VASP's values are single points. A positive binding is a gain. One that breaks or much stretches a bond of the slab counts as reacted, and is used only where no other was found, or where most clusters react. A cluster is heaped if an atom sits on top of others, or stands over 1.2 Å above one and clearly further from the slab, so an upright one counts. Any other is called flat, and can be tilted, puckered or even three-dimensional. Either may be a saddle. This method missed our own marks against measurements. In r²SCAN+rVV10, dimers' binding on metals had a median error of 47% (0.09 eV; always guessing the measured median gives 34%), too strong in 6 of 14, with the right sign in 10 of 11 changes over 0.1 eV. Lone atoms' binding, nearly all on metals, had a median error of 26% (0.53 eV; always guessing the measured median gives 15%), too strong in 21 of 26, with the right sign in 48 of 62 changes over 0.1 eV. Whether the flat cluster of six is the lower gave the observed wetting in 50 of 59 pairs, and wrongly said 'wets' in 9 and 'does not wet' in 0, while guessing that metals alone are wetted gets 50. No nitride, silica or passivated face was among these. The search can miss a form's lowest cluster, and the slab, its mesh or a sheet's cell can be too small. A search of twice the effort from another seed, on 25 random pairs whose surface mostly stays intact, ended over 0.1 eV lower for 8 of 129 structures and as much higher for 1 (by at most 1.2 eV, or 11% of that one's binding against free atoms). It found 6 forms that the first hadn't, and missed 3. With a denser mesh (and a metal one layer thicker) or a wider sheet, the binding per atom of 12 clusters of four against free atoms moved by at most 0.09 eV (2%). Heaped less flat moved by at most 0.11 eV (10% of its mean size), but for one case whose new search missed the lowest heap, by 2.0 eV."], "members": [{"member": "2 atoms", "r²SCAN+rVV10": 2.02, "PBEsol": 1.92, "rev-vdW-DF2": 1.71}, {"member": "3 atoms", "note": "Its flat form's atoms differ in height by 1.0 Å, so that form isn't a level layer.", "r²SCAN+rVV10": 2.06, "PBEsol": 1.98, "rev-vdW-DF2": 1.8}, {"member": "4 atoms", "r²SCAN+rVV10": 1.74, "PBEsol": 1.67, "rev-vdW-DF2": 1.49}, {"member": "5 atoms", "r²SCAN+rVV10": 1.72, "PBEsol": 1.67, "rev-vdW-DF2": 1.48}, {"member": "6 atoms", "r²SCAN+rVV10": 1.46, "PBEsol": 1.41, "rev-vdW-DF2": 1.25}], "agreement": {"margin": 0.04, "all methods": {"on_each_member's_sign": {"agree": 5, "disagree": 0}, "on_each_pair's_order": {"agree": 8, "disagree": 0, "too_close_to_tell": 2}}, "PBEsol against r²SCAN+rVV10": {"on_each_member's_sign": {"agree": 5, "disagree": 0}, "on_each_pair's_order": {"agree": 8, "disagree": 0, "too_close_to_tell": 2}, "mean_difference": -0.07, "mean_absolute_difference_as_percent_of_the_mean_size": 3.9, "mean_absolute_difference_in_changes_between_members_as_percent_of_their_mean_size": 8.7}, "rev-vdW-DF2 against r²SCAN+rVV10": {"on_each_member's_sign": {"agree": 5, "disagree": 0}, "on_each_pair's_order": {"agree": 8, "disagree": 0, "too_close_to_tell": 2}, "mean_difference": -0.254, "mean_absolute_difference_as_percent_of_the_mean_size": 14.1, "mean_absolute_difference_in_changes_between_members_as_percent_of_their_mean_size": 14.7}}}]}